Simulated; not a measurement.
{"series": "Adsorption of the hydrides of C, N, O and F on α-cristobalite SiO₂(101) with 4.9 Si–H per nm², beyond DFT", "what_changes": "the element", "about": "These values are gathered from the members' own records, and the series may have further members that aren't given here. A pair of members is compared in the methods that have both. The methods disagree on it if two put it in opposite orders, each by more than any stated margin, and it's otherwise too close to tell if one is within that margin. Signs are counted likewise. A percentage is null where the mean size is within the margin. Agreement between methods doesn't show that they're right.", "quantities": [{"quantity": "adsorption energy, in eV", "methods_and_checks": ["Plane-wave PAW DFT, with one adsorbate in a periodic slab's cell. A learned potential proposed the poses, r²SCAN+rVV10 relaxed the best, and the other functionals took its lowest structure, which they relaxed again on metals and left as it was elsewhere, so another form may be lower in them. Each value is for the lowest structure found in which the adsorbate stays whole, counted from the clean slab and the free adsorbate, and is negative for binding. A member that reacted in every start, or in effect in its lowest structure, is missing. Reactions weren't searched for and no barrier was calculated, so a member with no remark on a lower product may be only metastable too. Members can also differ in their cell, as each one's coverage shows, and unlike surfaces in their slab's thickness and in how fully they're ended. The methods beyond DFT are single points on r²SCAN+rVV10's structures. The RPA takes the whole slab and PBEsol's orbitals, and rSE adds renormalised single excitations. A CCSD(T)-corrected value is RPA+rSE's on the slab, or failing that r²SCAN+rVV10's, plus CCSD(T)'s difference from it on a capped cluster."], "members": [{"member": "NH3", "note": "0.6 per nm²; no bond to the surface; in r²SCAN+rVV10 its class is unchecked against measurements; in CCSD(T) its class is unchecked against measurements", "CCSD(T)-corrected": -0.2, "RPA+rSE": -0.23, "RPA": -0.15, "r²SCAN+rVV10": -0.25, "rev-vdW-DF2": -0.19, "RPBE-D3": -0.21, "HSE06-D3": -0.22, "ωB97M-V": -0.25}, {"member": "H2O", "note": "0.6 per nm²; hydrogen-bonded; in r²SCAN+rVV10 its class is unchecked against measurements; in CCSD(T) its class is unchecked against measurements", "CCSD(T)-corrected": -0.22, "RPA+rSE": -0.26, "RPA": -0.17, "r²SCAN+rVV10": -0.28, "rev-vdW-DF2": -0.22, "RPBE-D3": -0.2, "HSE06-D3": -0.23, "ωB97M-V": -0.26}, {"member": "HF", "note": "0.6 per nm²; hydrogen-bonded; in r²SCAN+rVV10 its class is unchecked against measurements; in CCSD(T) its class is unchecked against measurements", "CCSD(T)-corrected": -0.26, "RPA+rSE": -0.31, "RPA": -0.22, "r²SCAN+rVV10": -0.34, "rev-vdW-DF2": -0.28, "RPBE-D3": -0.25, "HSE06-D3": -0.28, "ωB97M-V": -0.3}], "agreement": {"margin": 0.05, "all methods": {"on_each_member's_sign": {"agree": 3, "disagree": 0}, "on_each_pair's_order": {"agree": 0, "disagree": 0, "too_close_to_tell": 3}}, "RPA+rSE against CCSD(T)-corrected": {"on_each_member's_sign": {"agree": 3, "disagree": 0}, "on_each_pair's_order": {"agree": 1, "disagree": 0, "too_close_to_tell": 2}, "mean_difference": -0.04, "mean_absolute_difference_as_percent_of_the_mean_size": 17.6, "mean_absolute_difference_in_changes_between_members_as_percent_of_their_mean_size": null}, "RPA against CCSD(T)-corrected": {"on_each_member's_sign": {"agree": 3, "disagree": 0}, "on_each_pair's_order": {"agree": 1, "disagree": 0, "too_close_to_tell": 2}, "mean_difference": 0.0467, "mean_absolute_difference_as_percent_of_the_mean_size": 20.6, "mean_absolute_difference_in_changes_between_members_as_percent_of_their_mean_size": null}, "r²SCAN+rVV10 against CCSD(T)-corrected": {"on_each_member's_sign": {"agree": 3, "disagree": 0}, "on_each_pair's_order": {"agree": 1, "disagree": 0, "too_close_to_tell": 2}, "mean_difference": -0.0633, "mean_absolute_difference_as_percent_of_the_mean_size": 27.9, "mean_absolute_difference_in_changes_between_members_as_percent_of_their_mean_size": null}, "rev-vdW-DF2 against CCSD(T)-corrected": {"on_each_member's_sign": {"agree": 3, "disagree": 0}, "on_each_pair's_order": {"agree": 1, "disagree": 0, "too_close_to_tell": 2}, "mean_difference": -0.00333, "mean_absolute_difference_as_percent_of_the_mean_size": 4.4, "mean_absolute_difference_in_changes_between_members_as_percent_of_their_mean_size": null}, "RPBE-D3 against CCSD(T)-corrected": {"on_each_member's_sign": {"agree": 3, "disagree": 0}, "on_each_pair's_order": {"agree": 0, "disagree": 0, "too_close_to_tell": 3}, "mean_difference": 0.00667, "mean_absolute_difference_as_percent_of_the_mean_size": 5.9, "mean_absolute_difference_in_changes_between_members_as_percent_of_their_mean_size": null}, "HSE06-D3 against CCSD(T)-corrected": {"on_each_member's_sign": {"agree": 3, "disagree": 0}, "on_each_pair's_order": {"agree": 1, "disagree": 0, "too_close_to_tell": 2}, "mean_difference": -0.0167, "mean_absolute_difference_as_percent_of_the_mean_size": 7.4, "mean_absolute_difference_in_changes_between_members_as_percent_of_their_mean_size": null}, "ωB97M-V against CCSD(T)-corrected": {"on_each_member's_sign": {"agree": 3, "disagree": 0}, "on_each_pair's_order": {"agree": 0, "disagree": 0, "too_close_to_tell": 3}, "mean_difference": -0.0433, "mean_absolute_difference_as_percent_of_the_mean_size": 19.1, "mean_absolute_difference_in_changes_between_members_as_percent_of_their_mean_size": null}}}]}